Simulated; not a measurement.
{"reaction": "GaH2(CH3) + BH3 → GaH3 + BH2CH3", "what": "Exchange of ligands in the gas: CH3 on Ga changes places with H on the B of BH3.", "about": "One reaction of two uncharged molecules in the gas. The first is a precursor for atomic layer or chemical vapour deposition, a fragment of one or the product of its earlier exchanges, and the other a co-reactant, etchant, by-product or radical that it may meet. Such reactions run where doses overlap, and are only analogues of those on a surface. The reaction was listed by rule, so the same pair may react faster in another way, and its molecules may never have been made. Each is taken as a monomer, though some, such as BH3 and many of Al's, dimerise. Formulas show which atoms are joined, and no multiple bonds.", "method": {"program": "PySCF 2.15.1, in Gaussian basis sets with density fitting. Elements beyond Kr have scalar-relativistic core potentials, and lighter ones no relativity.", "search": "The learned potential OrbMol-v2 searched each molecule's shapes, conformers and spins. It sought the path from random guesses with the bonds half made, and by drawing the free molecules together, and followed each saddle down on both sides. Isomers of one complex are taken to interconvert freely.", "structures": "The lowest few forms of each molecule and the lowest path's saddles were relaxed in ωB97X-D3(BJ), in def2-TZVP with def2-SVP on C and H. So were that path's intermediates, and the reactants' complex and the deepest one where the potential binds them by over 34 kJ/mol, in one whole spin. That functional also gave the harmonic vibrations (by finite differences), the dipoles, the Mayer bond orders and the Hirshfeld charges, whose free atoms are spherical, spin-restricted Hartree–Fock ones.", "energies": "Single points on those structures in def2-TZVPD, with no counterpoise correction. ωB97M-V is the main method, and each molecule has the spin that is lowest in it. Open shells are unrestricted, and so is a singlet saddle, pair's complex or molecule with a partly filled d shell, where ωB97X-D3(BJ) finds that lower. Those states were tested for stability only in that functional, from which the others start. The d⁰ molecules of Cr, Ru and Os were tested too, unless a doubt says otherwise, but are taken as open shells only where all four functionals prefer that by 8 kJ/mol or more, since exact exchange favours it. Other singlet molecules are restricted and untested. r²SCAN has no exact exchange, and usually puts barriers too low. Spin–orbit coupling is left out, but for the levels of free O, OH and halogen atoms, which are from separate first-order PBE0 runs in our DFT code.", "CCSD(T)": "On restricted Hartree–Fock orbitals with a frozen core, in def2-TZVPP, plus MP2's change on going to def2-QZVPP. It isn't extrapolated to a complete basis. Transition metals' outer s and p shells, and the d shells of Ga to Br and In to I, are correlated in these valence bases with no counterpoise correction, which overbinds their saddles and complexes (by up to 26 kJ/mol, or 39%, in a few tests in MP2).", "thermal_terms": "Ideal gases at 1 bar, of rigid rotors with unscaled harmonic vibrations, each in one conformer. The entropy of modes under about 100 cm⁻¹ is damped by Grimme's formula. All the methods share these terms.", "rates": "Transition-state theory from the free reactants over each saddle, with Eckart's tunnelling. That is in series with their meeting, as hard spheres 5 Å across, and with the products' parting, by detailed balance with such a meeting (or for a single product, with its falling apart at kT/h). They're forward rates, in the limit of high pressure, with any complex in a steady state. An error of 10 kJ/mol changes one eightfold at 300 °C. The shared entropies' error can be tenfold too, and isn't in the spread."}, "known_errors": ["Against measurements on small molecules, ωB97M-V missed three of our five marks. Its reaction enthalpies are off by 7 kJ/mol on average (8%) in 27 cases with no transition metal, which passed, and by 20 (24%) in 14 with one, which missed. Its 16 rates of abstraction are off threefold on average, which passed. Its 12 other rates are off twentyfold, and their changes between like cases by 106%, which missed. The worst are its only two of transition metals: Ti(NMe2)4 with NH3 is ten million times too slow, for no known reason, and Fe(CO)4 with H2, which changes spin, 20,000 times too fast. Its 20 activation energies are off by 7 kJ/mol (42%), which missed. In that order CCSD(T), which lacks that Ti case, is off by 6%, 16%, elevenfold, eightfold and 21%. Four more cases have no calculated rate. Nearly all the rates are of silanes and germanes, and none is of Mo, W, Ru, Rh or Ir, nor of an exchange between centres, a silylation, an addition to an oxo or a transfer of O.", "In 47 random cases with a rate, most of them small, a separate search from other random starts gave one over ten times higher in 1 (2%), by 300,000 times, and over ten times lower in 2.", "DFT refines only the potential's lowest saddle for a stage, unless that fails. "], "molecules": {"GaH2(CH3)": {"spin": "singlet", "reacting_bonds": ["Ga–C 1.96 Å, order 1.04"], "charges_e": ["Ga +0.43"], "dipole_D": 0.77, "symmetry_number": 2}, "BH3": {"spin": "singlet", "reacting_bonds": ["B–H 1.20 Å, order 0.98"], "charges_e": ["B +0.18"], "dipole_D": 0.0, "symmetry_number": 6}, "GaH3": {"spin": "singlet", "reacting_bonds": ["Ga–H 1.57 Å, order 0.96"], "charges_e": ["Ga +0.40"], "dipole_D": 0.0, "symmetry_number": 6}, "BH2CH3": {"spin": "singlet", "reacting_bonds": ["B–C 1.56 Å, order 1.16"], "charges_e": ["B +0.18"], "dipole_D": 0.71, "symmetry_number": 1}}, "reaction_enthalpy_at_298_K_kJ_mol": {"ωB97M-V": -24.2, "PW6B95-D3(BJ)": -24.3, "PBE0-D3(BJ)": -26.1, "r²SCAN-D4": -26.0, "CCSD(T)": -16.3, "range": "9.8 kJ/mol, 42% of their mean size", "signs": "agree"}, "of_which_zero_point_kJ_mol": 0.0, "reaction_entropy_at_298_K_J_mol_K": -2.6, "ωB97M-V_reaction_free_energy_at_1_bar_kJ_mol": {"100 °C": -23.5, "200 °C": -23.5, "300 °C": -23.6, "400 °C": -23.8}, "paths": [{"whole_spin": "singlet", "tries": 64, "path": "The lowest found. A lower one may exist.", "stages": [{"no_barrier": "On the potential the free reactants can fall together into the products' complex with no barrier. ωB97X-D3(BJ) single points at 20 places on that approach, from +1 to -125 kJ/mol over those molecules in their lowest spins, show none over 4 kJ/mol, though one between two of them wouldn't show, and that functional and basis tend to bind more than ωB97M-V does."}], "lowest_complexes_found": [{"what": "the reactants' complex", "enthalpy_over_the_free_reactants_at_298_K_kJ_mol": {"ωB97M-V": -141.9, "PW6B95-D3(BJ)": -152.9, "PBE0-D3(BJ)": -160.7, "r²SCAN-D4": -161.6, "range": "19.7 kJ/mol, 13% of their mean size", "signs": "agree"}, "entropy_at_298_K_J_mol_K": -146.7, "parting": ["Ga–C 1.95 Å, order 1.09", "B–H 1.29 Å, order 0.53"], "forming": ["Ga–H 1.79 Å, order 0.42", "B–C 3.50 Å, order 0.00"], "other_bonds_between_the_two": ["Ga–B 2.20 Å, order 0.35", "H–B 1.29 Å, order 0.53"], "charge_on_the_first_reactants_atoms_e": 0.23}]}], "rates": {"no_saddle": "The methods enter only by the reaction's free energy, so their agreement says nothing of the rate's error.", "°C": [100, 200, 300, 400], "log10_rate_constant_cm3_per_molecule_and_s": {"ωB97M-V": [-9.2, -9.1, -9.1, -9.1], "PW6B95-D3(BJ)": [-9.2, -9.1, -9.1, -9.1], "PBE0-D3(BJ)": [-9.2, -9.1, -9.1, -9.1], "r²SCAN-D4": [-9.2, -9.1, -9.1, -9.1], "CCSD(T)": [-9.2, -9.2, -9.1, -9.1], "range": [0.0, 0.1, 0.0, 0.0]}, "ωB97M-V_log10_chance_per_collision": [0.0, 0.0, 0.0, 0.0], "ωB97M-V_limited_at_300_°C_by": "the reactants' meeting, so this is only a ceiling, and the need to line up can make the real rate far lower"}, "doubts": ["Some of these results are doubtful; see the notes after them."], "notes_on_the_results": {"doubts": ["At 100 °C and 1 bar a complex's free energy in ωB97M-V is 64 kJ/mol under both the free reactants' and the products'. So once collisions have cooled it the pair can be held there, and the products may come far more slowly than this rate, which counts only free reactants."]}, "run_times": ["search over shapes, conformers and spins, with the learned potential OrbMol-v2, 4 runs (4 to 7 atoms): 11 to 16 s each on 4 vCPUs (AMD EPYC, Intel Xeon).", "ωB97X-D3(BJ) relaxations and vibrations, and single points in four functionals, in PySCF, 4 runs (4 to 7 atoms): 14 to 75 s each on 4 vCPUs (AMD EPYC, Intel Xeon).", "search for a reaction's path, with the learned potential OrbMol-v2 (11 atoms): 170 s on 16 vCPUs (AMD EPYC).", "ωB97X-D3(BJ) single points along a path, in PySCF (11 atoms): 93 s on 4 vCPUs (Intel Xeon).", "ωB97X-D3(BJ) relaxation of a complex, its vibrations, and single points in four functionals, in PySCF (11 atoms): 230 s on 4 vCPUs (Intel Xeon).", "CCSD(T) in a triple-zeta basis, and MP2 in that and a quadruple-zeta one, in PySCF, 4 runs (4 to 7 atoms): 5 to 87 s each on 4 vCPUs (AMD EPYC, Intel Xeon)."]}